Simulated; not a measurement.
{"material": "MgAl2", "structure_type": "space group I4_1/amd", "space_group": "I4_1/amd (141)", "method": "Plane-wave PAW DFT, on a perfect, fully ordered crystal. r²SCAN, PBEsol and RPBE each relaxed it at 0 K within its space group, and searched its primitive cell for a lower electronic or magnetic state. Each keeps its own lattice. The main method is r²SCAN, whose lattice and moments any further method takes, with no such search. Spin–orbit coupling is left out unless it's named. The values are thermal means at 295 K over the interpolated bands' Fermi surface, of both spins. ρλ is the resistivity times the mean free path if every state has the same path, and at equal specularity and reflection a lower one usually means that walls and grain boundaries cost less. Its mean is that of the mean conductivity. The ballistic conductance is per area of the named plane. Sheets are counted in the double-zone scheme where the space group sticks bands together. A separate HSE06 run did search for a lower state, and the doubts give its result. These values have no lab check of their own.", "conventional_cell_by_method": {"r²SCAN": {"a_A": 4.1493, "c_A": 24.8787}, "PBEsol": {"a_A": 4.1569, "c_A": 24.9605}, "RPBE": {"a_A": 4.2156, "c_A": 25.3531}}, "primitive_cell_in_r²SCAN": {"vectors_A": [[-2.0747, 2.0747, 12.4393], [2.0747, -2.0747, 12.4393], [2.0747, 2.0747, -12.4393]], "fractional_sites": [["Mg", 0.4181, 0.4181, 0.0], ["Mg", 0.1681, 0.6681, 0.5], ["Mg", 0.3319, 0.8319, 0.5], ["Mg", 0.5819, 0.5819, 0.0], ["Al", 0.2504, 0.2504, 0.0], ["Al", 0.0004, 0.5004, 0.5], ["Al", 0.4996, 0.9996, 0.5], ["Al", 0.7496, 0.7496, 0.0], ["Al", 0.918, 0.918, 0.0], ["Al", 0.668, 0.168, 0.5], ["Al", 0.832, 0.332, 0.5], ["Al", 0.082, 0.082, 0.0]]}, "by_method": {"r²SCAN": {"rho_lambda_1e-16_ohm_m2": {"along a": 7.28, "along c": 8.36, "mean": 7.61}, "ballistic_conductance_1e15_S_m2": {"(001)": 0.913, "(100)": 1.0, "(110)": 1.04, "(101)": 0.997, "(111)": 1.03, "mean over all planes": 0.986}, "area_of_both_spins_per_A2": 40.2, "mean_speed_1e5_m_s": 12.3, "states_per_eV_and_atom": 0.385}, "PBEsol": {"rho_lambda_1e-16_ohm_m2": {"along a": 7.16, "along c": 7.98, "mean": 7.42}, "ballistic_conductance_1e15_S_m2": {"(001)": 0.947, "(100)": 1.02, "(110)": 1.06, "(101)": 1.02, "(111)": 1.06, "mean over all planes": 1.01}, "area_of_both_spins_per_A2": 41.2, "mean_speed_1e5_m_s": 12.0, "states_per_eV_and_atom": 0.409}, "RPBE": {"rho_lambda_1e-16_ohm_m2": {"along a": 7.37, "along c": 8.17, "mean": 7.62}, "ballistic_conductance_1e15_S_m2": {"(001)": 0.923, "(100)": 0.993, "(110)": 1.03, "(101)": 0.991, "(111)": 1.03, "mean over all planes": 0.984}, "area_of_both_spins_per_A2": 40.1, "mean_speed_1e5_m_s": 11.8, "states_per_eV_and_atom": 0.423}, "r²SCAN with spin–orbit coupling": {"rho_lambda_1e-16_ohm_m2": {"along a": 7.31, "along c": 8.31, "mean": 7.61}, "ballistic_conductance_1e15_S_m2": {"(001)": 0.917, "(100)": 0.998, "(110)": 1.03, "(101)": 0.995, "(111)": 1.03, "mean over all planes": 0.985}, "area_of_both_spins_per_A2": 40.2, "mean_speed_1e5_m_s": 12.3, "states_per_eV_and_atom": 0.385}, "LAK": {"rho_lambda_1e-16_ohm_m2": {"along a": 7.38, "along c": 8.63, "mean": 7.75}, "ballistic_conductance_1e15_S_m2": {"(001)": 0.891, "(100)": 0.987, "(110)": 1.02, "(101)": 0.983, "(111)": 1.02, "mean over all planes": 0.967}, "area_of_both_spins_per_A2": 39.4, "mean_speed_1e5_m_s": 12.3, "states_per_eV_and_atom": 0.378}, "TASK": {"rho_lambda_1e-16_ohm_m2": {"along a": 7.98, "along c": 9.62, "mean": 8.46}, "ballistic_conductance_1e15_S_m2": {"(001)": 0.806, "(100)": 0.907, "(110)": 0.939, "(101)": 0.904, "(111)": 0.937, "mean over all planes": 0.886}, "area_of_both_spins_per_A2": 36.1, "mean_speed_1e5_m_s": 12.0, "states_per_eV_and_atom": 0.358}, "HSE06": {"rho_lambda_1e-16_ohm_m2": {"along a": 7.29, "along c": 8.24, "mean": 7.58}, "ballistic_conductance_1e15_S_m2": {"(001)": 0.923, "(100)": 1.0, "(110)": 1.04, "(101)": 1.0, "(111)": 1.04, "mean over all planes": 0.989}, "area_of_both_spins_per_A2": 40.3, "mean_speed_1e5_m_s": 13.4, "states_per_eV_and_atom": 0.355}}, "mean_rho_lambda": {"range_across_methods_as_percent_of_their_mean": 14.0, "over_copper's_in_the_same_functional": {"r²SCAN": 1.16, "PBEsol": 1.14, "RPBE": 1.1, "r²SCAN with spin–orbit coupling": 1.16, "LAK": 1.18, "TASK": 1.29, "HSE06": 1.15}}, "sheets_in_r²SCAN_at_0_K_with_at_least_1_percent_of_the_area": [{"copies": 1, "form": "open", "percent_of_the_area": 27.0, "mean_speed_1e5_m_s": 12.2}, {"copies": 1, "form": "open", "percent_of_the_area": 12.0, "mean_speed_1e5_m_s": 12.0}, {"copies": 1, "form": "open", "percent_of_the_area": 12.0, "mean_speed_1e5_m_s": 12.8}, {"copies": 1, "form": "open", "percent_of_the_area": 12.0, "mean_speed_1e5_m_s": 13.3}, {"copies": 1, "form": "open", "percent_of_the_area": 11.0, "mean_speed_1e5_m_s": 10.9}, {"copies": 1, "form": "open", "percent_of_the_area": 4.1, "mean_speed_1e5_m_s": 10.0}, {"copies": 1, "form": "closed, around electrons", "percent_of_the_area": 1.6, "mean_speed_1e5_m_s": 10.8}, {"copies": 4, "form": "closed, around holes", "percent_of_the_area": 6.5, "mean_speed_1e5_m_s": 11.1}, {"copies": 4, "form": "closed, around holes", "percent_of_the_area": 5.5, "mean_speed_1e5_m_s": 13.9}, {"copies": 2, "form": "closed, around electrons", "percent_of_the_area": 2.2, "mean_speed_1e5_m_s": 14.9}, {"copies": 4, "form": "closed, around electrons", "percent_of_the_area": 3.1, "mean_speed_1e5_m_s": 12.2}, {"copies": 4, "form": "closed, around holes", "percent_of_the_area": 1.3, "mean_speed_1e5_m_s": 14.9}], "percent_of_the_projected_states_within_0.1_eV_of_the_Fermi_level_in_r²SCAN": {"Mg s": 11, "Mg p": 7, "Mg d": 1, "Al s": 19, "Al p": 59, "Al d": 3}, "notes_on_the_results": {"doubts": ["In HSE06 the program warned of a possible lower state, with a gap or unpaired spins, though true metals can get that warning too. A search of the primitive cell found none."]}, "run_times": ["r²SCAN relaxation of the crystal, with a search for lower electronic states, in the DFT code (12 atoms): 609 s on 32 vCPUs (AMD EPYC 9755).", "relaxation of the crystal, with no result as it ran out of memory: 480 s on 32 vCPUs (Intel Xeon).", "PBEsol relaxation of the crystal, with a search for lower electronic states, in the DFT code (12 atoms): 49 s on one H100.", "RPBE relaxation of the crystal, with a search for lower electronic states, in the DFT code (12 atoms): 1,068 s on 32 vCPUs (Intel Xeon).", "r²SCAN Fermi surface, in the DFT code (12 atoms): 98 s on 16 vCPUs (Intel Xeon 6975P-C).", "PBEsol Fermi surface, in the DFT code (12 atoms): 43 s on 16 vCPUs (Intel Xeon 6975P-C).", "RPBE Fermi surface, in the DFT code (12 atoms): 46 s on 16 vCPUs (AMD EPYC 9755).", "r²SCAN with spin–orbit coupling Fermi surface, in the DFT code (12 atoms): 154 s on 16 vCPUs (AMD EPYC 9755).", "LAK Fermi surface, in the DFT code (12 atoms): 77 s on 16 vCPUs (Intel Xeon 6975P-C).", "TASK Fermi surface, in the DFT code (12 atoms): 67 s on 16 vCPUs (Intel Xeon 6975P-C).", "HSE06 Fermi surface, in the DFT code (12 atoms): 273 s on 16 vCPUs (AMD EPYC 9755).", "HSE06 Fermi surface after a search for lower electronic states, in the DFT code (12 atoms): 761 s on 16 vCPUs (Intel Xeon 6975P-C)."]}